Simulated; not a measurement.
{"formula": "Ba11P10", "space_group": "Immm", "property": "Bader charges", "method": {"name": "r²SCAN+rVV10, with Bader's analysis of the density", "program": "our DFT code", "known_error": "In our tests on over 100 crystals, our DFT code's and VASP's mean charges of an element differed by 0.01 e in the median, and by about 0.3 e at most, in perchlorates, where our DFT code's match a calculation with all the electrons."}, "notes": ["Sites are numbered by element in the order of the structure's list, and are given only where an element's atoms differ by 0.05 e or more.", "A Bader charge is not an oxidation state: in a salt it's usually smaller, and in an alloy it also counts how the atoms share the space.", "Our own script averages the atoms' charges, and gives any maximum of the density on a bond between two like atoms of a non-metal or metalloid to those atoms."], "caution": "The crystal's structure or ground state is in some doubt; see the notes after the results.", "structure": {"cell": {"a": 11.598, "b": 12.148, "c": 18.392}, "sites": [["Ba", "4i", 0, 0, 0.3532], ["Ba", "8l", 0, 0.2526, 0.1849], ["Ba", "8l", 0, 0.315, 0.3888], ["Ba", "8m", 0.2537, 0, 0.1959], ["Ba", "8m", 0.3214, 0, 0.4019], ["Ba", "8n", 0.1742, 0.16, 0], ["P", "4e", 0.4024, 0, 0], ["P", "4g", 0, 0.3465, 0], ["P", "4i", 0, 0, 0.1112], ["P", "4j", 0.5, 0, 0.26], ["P", "8n", 0.4074, 0.3765, 0], ["P", "16o", 0.2169, 0.2166, 0.3036]], "relaxed_in": "r²SCAN+rVV10", "starting_structure": "a guess, made by putting other elements into another crystal's structure, and relaxing or resizing it with learned potentials"}, "values": {"mean_charges_e": {"Ba": 1.27, "P": -1.39}, "charges_of_unlike_sites_e": {"P1": -1.31, "P2": -1.83, "P3": -1.9, "P4": -1.81, "P5": -0.96, "P6": -1.29}, "mean_basin_volumes_Å3": {"Ba": 28.2, "P": 33.7}}, "ground_state": {"method": "r²SCAN+rVV10", "program": "our DFT code", "energy_above_hull_meV_per_atom": 16, "magnetic_order": "none"}, "notes_on_the_results": {"notes": ["The remaining notes are on the crystal's structure and ground state.", "Learned potentials relaxed some other structures of this formula and put them higher, and DFT didn't calculate them, so one may still be lower.", "At its size, the gap in r²SCAN+rVV10 is typically 20 to 40% too narrow, by our tests, and can be under half the real one."]}, "run_times": {"this_property": ["Our DFT code, r²SCAN+rVV10 single point with Bader charges (42 atoms, 32 k-points): 50 s on 16 vCPUs (AMD EPYC)."]}}